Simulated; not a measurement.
{"reaction": "Ir(EtCp)(chd) + OH → Ir(cyclo[CH2CHCHCHCHCH])(EtCp) + H2O", "what": "Abstraction in the gas: OH takes H from C.", "abbreviations": {"EtCp": "ethylcyclopentadienyl, C7H9", "chd": "1,3-cyclohexadiene, C6H8"}, "about": "One reaction of two uncharged molecules in the gas. The first is a precursor for atomic layer or chemical vapour deposition, a fragment of one or the product of its earlier exchanges, and the other a co-reactant, etchant, by-product or radical that it may meet. Such reactions run where doses overlap, and are only analogues of those on a surface. The reaction was listed by rule, so the same pair may react faster in another way, and its molecules may never have been made. Each is taken as a monomer, though some, such as BH3 and many of Al's, dimerise. Formulas show which atoms are joined, and no multiple bonds.", "method": {"program": "PySCF 2.15.1, in Gaussian basis sets with density fitting. Elements beyond Kr have scalar-relativistic core potentials, and lighter ones no relativity.", "search": "The learned potential OrbMol-v2 searched each molecule's shapes, conformers and spins. It sought the path from random guesses with the bonds half made, and by drawing the free molecules together, and followed each saddle down on both sides. Isomers of one complex are taken to interconvert freely.", "structures": "The lowest few forms of each molecule and the lowest path's saddles were relaxed in ωB97X-D3(BJ), in def2-TZVP with def2-SVP on C and H. So were that path's intermediates, and the reactants' complex and the deepest one where the potential binds them by over 34 kJ/mol, in one whole spin. That functional also gave the harmonic vibrations (by finite differences), the dipoles, the Mayer bond orders and the Hirshfeld charges, whose free atoms are spherical, spin-restricted Hartree–Fock ones.", "energies": "Single points on those structures in def2-TZVPD, with no counterpoise correction. ωB97M-V is the main method, and each molecule has the spin that is lowest in it. Open shells are unrestricted, and so is a singlet saddle, pair's complex or molecule with a partly filled d shell, where ωB97X-D3(BJ) finds that lower. Those states were tested for stability only in that functional, from which the others start. The d⁰ molecules of Cr, Ru and Os were tested too, unless a doubt says otherwise, but are taken as open shells only where all four functionals prefer that by 8 kJ/mol or more, since exact exchange favours it. Other singlet molecules are restricted and untested. r²SCAN has no exact exchange, and usually puts barriers too low. Spin–orbit coupling is left out, but for the levels of free O, OH and halogen atoms, which are from separate first-order PBE0 runs in our DFT code.", "thermal_terms": "Ideal gases at 1 bar, of rigid rotors with unscaled harmonic vibrations, each in one conformer. The entropy of modes under about 100 cm⁻¹ is damped by Grimme's formula. All the methods share these terms.", "rates": "Transition-state theory from the free reactants over each saddle, with Eckart's tunnelling. That is in series with their meeting, as hard spheres 5 Å across, and with the products' parting, by detailed balance with such a meeting (or for a single product, with its falling apart at kT/h). They're forward rates, in the limit of high pressure, with any complex in a steady state. An error of 10 kJ/mol changes one eightfold at 300 °C. The shared entropies' error can be tenfold too, and isn't in the spread."}, "known_errors": ["Against measurements on small molecules, ωB97M-V missed three of our five marks. Its reaction enthalpies are off by 7 kJ/mol on average (8%) in 27 cases with no transition metal, which passed, and by 20 (24%) in 14 with one, which missed. Its 16 rates of abstraction are off threefold on average, which passed. Its 12 other rates are off twentyfold, and their changes between like cases by 106%, which missed. The worst are its only two of transition metals: Ti(NMe2)4 with NH3 is ten million times too slow, for no known reason, and Fe(CO)4 with H2, which changes spin, 20,000 times too fast. Its 20 activation energies are off by 7 kJ/mol (42%), which missed. In that order CCSD(T), which lacks that Ti case, is off by 6%, 16%, elevenfold, eightfold and 21%. Four more cases have no calculated rate. Nearly all the rates are of silanes and germanes, and none is of Mo, W, Ru, Rh or Ir, nor of an exchange between centres, a silylation, an addition to an oxo or a transfer of O.", "In 47 random cases with a rate, most of them small, a separate search from other random starts gave one over ten times higher in 1 (2%), by 300,000 times, and over ten times lower in 2.", "DFT refines only the potential's lowest saddle for a stage, unless that fails. "], "molecules": {"Ir(EtCp)(chd)": {"spin": "singlet", "reacting_bonds": ["C–H 1.11 Å, order 0.93"], "charges_e": ["Ir +0.15", "C -0.08"], "dipole_D": 1.07, "symmetry_number": 1}, "OH": {"spin": "doublet", "dipole_D": 1.75, "symmetry_number": 1}, "Ir(cyclo[CH2CHCHCHCHCH])(EtCp)": {"spin": "doublet", "charges_e": ["Ir +0.15"], "dipole_D": 1.14, "symmetry_number": 1}, "H2O": {"spin": "singlet", "reacting_bonds": ["O–H 0.96 Å, order 1.00"], "dipole_D": 2.05, "symmetry_number": 2}}, "reaction_enthalpy_at_298_K_kJ_mol": {"ωB97M-V": -112.6, "PW6B95-D3(BJ)": -119.6, "PBE0-D3(BJ)": -116.8, "r²SCAN-D4": -125.3, "range": "12.7 kJ/mol, 11% of their mean size", "signs": "agree"}, "of_which_zero_point_kJ_mol": -4.8, "reaction_entropy_at_298_K_J_mol_K": 22.7, "ωB97M-V_reaction_free_energy_at_1_bar_kJ_mol": {"100 °C": -121.1, "200 °C": -123.6, "300 °C": -126.2, "400 °C": -128.8}, "paths": [{"whole_spin": "doublet", "tries": 224, "path": "The lowest found. A lower one may exist.", "stages": [{"saddle_between": "the reactants' complex and the products' complex, by descents on the potential, whose saddle is like this one", "imaginary_mode_cm-1": "1698i", "enthalpy_over_the_free_reactants_at_298_K_kJ_mol": {"ωB97M-V": -29.3, "PW6B95-D3(BJ)": -34.4, "PBE0-D3(BJ)": -43.3, "r²SCAN-D4": -69.4, "range": "40.1 kJ/mol, 91% of their mean size", "signs": "agree"}, "of_which_zero_point_kJ_mol": -3.6, "entropy_at_298_K_J_mol_K": -141.3, "parting": ["C–H 1.41 Å, order 0.49"], "forming": ["O–H 1.20 Å, order 0.48"], "other_bonds_between_the_two": ["Ir–O 2.11 Å, order 0.49"], "charge_on_the_first_reactants_atoms_e": 0.1, "spin_on_them": 0.92, "structure_Å": "Ir 0.00 0.00 0.00; C -2.82 -0.84 2.29; H -3.64 -1.49 2.64; H -2.94 0.13 2.79; H -2.93 -0.67 1.21; C -1.46 -1.47 2.59; H -1.40 -2.46 2.13; H -1.35 -1.63 3.68; C -0.30 -0.65 2.10; C 0.92 -1.17 1.52; H 1.16 -2.23 1.41; C 1.81 -0.07 1.25; H 2.82 -0.15 0.84; C 1.13 1.13 1.58; H 1.53 2.14 1.49; C -0.17 0.77 2.10; H -0.93 1.47 2.42; C 0.45 -1.34 -1.62; H 1.17 -2.08 -1.27; C 0.84 -0.48 -2.70; H 1.90 -0.37 -2.94; C -0.12 0.20 -3.44; H 0.21 0.87 -4.24; C -1.50 0.18 -3.09; H -2.21 0.57 -3.83; H -1.38 1.09 -2.03; C -2.00 -0.98 -2.23; H -2.92 -0.68 -1.70; H -2.27 -1.85 -2.86; C -0.94 -1.43 -1.23; H -1.22 -2.33 -0.66; O -1.22 1.47 -0.90; H -0.71 2.29 -0.96"}], "lowest_complexes_found": [{"what": "the reactants' complex", "enthalpy_over_the_free_reactants_at_298_K_kJ_mol": {"ωB97M-V": -117.8, "PW6B95-D3(BJ)": -112.0, "PBE0-D3(BJ)": -110.4, "r²SCAN-D4": -130.7, "range": "20.3 kJ/mol, 17% of their mean size", "signs": "agree"}, "entropy_at_298_K_J_mol_K": -134.5, "parting": ["C–H 1.10 Å, order 0.92"], "forming": ["O–H 2.36 Å, order 0.00"], "other_bonds_between_the_two": ["Ir–O 1.96 Å, order 0.92"], "charge_on_the_first_reactants_atoms_e": 0.2, "spin_on_them": 0.83}]}], "rates": {"°C": [100, 200, 300, 400], "log10_rate_constant_cm3_per_molecule_and_s": {"ωB97M-V": [-9.8, -10.4, -10.8, -11.1], "PW6B95-D3(BJ)": [-9.5, -9.9, -10.4, -10.7], "PBE0-D3(BJ)": [-9.3, -9.4, -9.7, -10.1], "r²SCAN-D4": [-9.3, -9.2, -9.2, -9.2], "range": [0.5, 1.2, 1.6, 1.9]}, "ωB97M-V_log10_chance_per_collision": [-0.6, -1.2, -1.7, -2.0], "ωB97M-V_limited_at_300_°C_by": "a saddle", "ωB97M-V_tunnelling_factor_at_the_highest_saddle": [1.0, 1.0, 1.0, 1.0]}, "doubts": ["Some of these results are doubtful; see the notes after them."], "notes_on_the_results": {"doubts": ["On the potential the doublet saddle's descent towards the products stops in a strained form, about 53 kJ/mol over them. The way between the two wasn't sought, so the barrier may be higher.", "Its highest saddle lies below the free reactants in electronic energy, where transition-state theory overstates the rate. No barrier was sought on the way into the complex before it."]}, "run_times": ["search over shapes, conformers and spins, with the learned potential OrbMol-v2, 2 runs (30 to 31 atoms): 199 to 228 s each on 16 vCPUs (AMD EPYC).", "ωB97X-D3(BJ) relaxations and vibrations, and single points in four functionals, in PySCF, 2 runs (30 to 31 atoms): 3,992 to 4,893 s each on 16 vCPUs (AMD EPYC).", "search over shapes, conformers and spins, with the learned potential OrbMol-v2, 2 runs (2 to 3 atoms): 9 to 13 s each on 4 vCPUs (Intel Xeon).", "ωB97X-D3(BJ) relaxations and vibrations, and single points in four functionals, in PySCF, 2 runs (2 to 3 atoms): 7 to 18 s each on 4 vCPUs (AMD EPYC).", "search for a reaction's path, with the learned potential OrbMol-v2, 2 runs (33 atoms): 1,612 to 1,836 s each on 16 vCPUs (AMD EPYC).", "ωB97X-D3(BJ) saddle search and vibrations, and single points in four functionals, in PySCF (33 atoms): 10,538 s on 16 vCPUs (AMD EPYC).", "ωB97X-D3(BJ) relaxation of a complex, its vibrations, and single points in four functionals, in PySCF (33 atoms): 9,108 s on 16 vCPUs (AMD EPYC)."]}